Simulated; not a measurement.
{"material": "R-3 MgTiO₃(01-12) on Cm ScAl₃N₄(010) [wurtzite (11-20)]", "family": "junctions of semiconductors and insulators", "design": {"substrate": "ScAl3N4", "film": "MgTiO3", "fit": 1}, "method": "One abrupt interface between two stoichiometric slabs in vacuum, at 0 K, with the film strained to the substrate. Indices are on the axes of each space group's standard setting. Each crystal was relaxed beforehand in r²SCAN+rVV10 in VASP. The learned potential PET-MAD ranked its faces and endings, and with D3 chose the arrangement, and but for magnetic metals and some other magnets set the film's thinning and inner displacements and each slab's far face, which DFT holds as they are. r²SCAN+rVV10 in our DFT code (PAW, 480 eV, dipole correction) relaxed up to 6 Å on each side of the interface, and the same atoms of each slab alone, for up to three pairs of endings. The values are those of the pair with the highest work of separation less the cost of its two cuts, which is the potential's less what the bare slabs gain in DFT. Band edges are those of the unstrained bulk crystals in HSE06, plus any spin–orbit shift from r²SCAN in VASP, lined up by the atoms' potentials in each slab's middle, and followed to the interface along any field there.", "check_against_measurements": {"summary": "The valence offsets were compared with published measurements on 103 pairs, whatever face was measured, and the conduction offsets on 40, many of them derived from measured gaps. They were 0.91 and 0.93 eV off (root mean square). Half of the valence offsets were within 0.38 eV, but 19 missed by over 1 eV, and the worst by 3.9 eV. Sorted afterwards, those with a face that is said to be made neutral by a partly filled plane, or with a warning of a field, did no better than predicting no change, and those with a gap of over 6 eV were about 1.2 eV off. The work and the dipole are unchecked. About a fifth of the library was added after this comparison: most of its magnets, ordered alloys and semimetals, every crystal of over 24 atoms, and those with Pr, Nd or a noble gas.", "properties": {"valence offset": {"bar": "missed, with a mean error in a change of 0.92 eV, against a bar of 0.35 and 1.76 for predicting no change", "least_change_taken_as_resolved": "0.95 eV"}, "conduction offset": {"bar": "missed, with a mean error in a change of 0.70 eV, against a bar of 0.35 and 1.42 for predicting no change", "least_change_taken_as_resolved": "0.95 eV"}}}, "known_limit": "Our DFT code often warns that a k-mesh, which is shifted off Γ, lacks the crystal's symmetry. For 107 bulk crystals with that warning, the HSE06 gaps were within 0.1 eV of VASP's. Its effect on the slabs is untested.", "warnings": ["ScAl₃N₄ is a small ordered cell, which stands for a crystal whose mixed atoms are usually disordered. Its gap and band edges may differ from a random one's by a few tenths of an eV.", "Nothing tests how far the two crystals would react in time, or whether this interface could be grown. Other faces, endings or oxygen contents can give very different values."], "substrate": {"formula": "ScAl3N4", "space_group": "Cm", "lattice_lengths_A": [11.554, 3.202, 5.592], "face": "(010)", "cells_in_the_ending": 1, "outer_planes_before_relaxing": "ScAl₃N₄, ScAl₃N₄ at 1.6 Å", "on_the_relaxed_bare_face": "each element's outermost atom lies at a depth of 0.0 Å for Sc, 0.1 Å for N and 0.4 Å for Al", "hse06_gap_eV": 5.04, "r2scan_rvv10_gap_without_spin_orbit_coupling_eV": 4.23, "spin_orbit_coupling_included": false, "bare_ionisation_energy_eV": 6.02, "bare_electron_affinity_eV": 0.98}, "film": {"formula": "MgTiO3", "space_group": "R-3", "lattice_lengths_A": [5.045, 5.045, 13.805], "face": "(01-12)", "cells_in_the_ending": 1, "outer_planes_before_relaxing": "O₂, MgTi at 0.4 Å, O₂ at 1.2 Å, MgTiO at 2.1 Å", "on_the_relaxed_bare_face": "each element's outermost atom lies at a depth of 0.0 Å for O, 0.4 Å for Mg and 0.5 Å for Ti", "note": "The lattice lengths are the unstrained crystal's, and the bare levels the strained film's.", "hse06_gap_eV": 5.27, "r2scan_rvv10_gap_without_spin_orbit_coupling_eV": 4.02, "spin_orbit_coupling_included": false, "bare_ionisation_energy_eV": 7.65, "bare_electron_affinity_eV": 2.39}, "fit": "2 cells of MgTiO₃(01-12) on 1 of ScAl₃N₄(010), with [01-1-1] along [001], in 56.5 Å² and 196 atoms; the film is strained by +2.7% and +0.2% in the plane and −0.9% along its normal", "values": {"valence_offset_eV": -1.5, "conduction_offset_eV": -1.28, "work_of_separation_J_per_m2": 2.96, "shortest_distance_across_A": 1.8, "interface_dipole_eV": 0.13, "alignment": "staggered (type II), with the lower conduction edge in MgTiO₃ and the higher valence edge in ScAl₃N₄"}, "standard_errors": {}, "definitions": {"valence_offset_eV": "The film's valence edge less the substrate's.", "conduction_offset_eV": "The film's conduction edge less the substrate's.", "work_of_separation_J_per_m2": "The energy to part the interface into two relaxed slabs, with the film still strained.", "shortest_distance_across_A": "The shortest distance between an atom of the substrate and one of the film.", "interface_dipole_eV": "How far joining raises the film's levels against the substrate's, from where a common vacuum level puts them."}, "search": ["the learned potential PET-MAD, with D3's dispersion, relaxed 32 placings, and has a work of separation of 3.10 J/m² for this one", "ScAl₃N₄ ends, before relaxing and in one cell of its face, in ScAl₃N₄, ScAl₃N₄ at 1.6 Å", "MgTiO₃ ends, before relaxing and in one cell of its face, in O₂, MgTi at 0.4 Å, O₂ at 1.2 Å, MgTiO at 2.1 Å", "ScAl₃N₄'s indices are on its ordered cell's axes, and its (010) is the (11-20) face of its parent wurtzite"], "other_endings": [], "bonding": "shortest distance across 1.80 Å (O–Al, the film's atom first); contacts within 1.17 times their covalent radii and 0.7 Å of both atoms' shortest: O–Al 5.3 per nm² at 1.80–1.86 Å, Ti–N 3.5 per nm² at 1.93 Å, O–Sc 1.8 per nm² at 1.98 Å, Mg–N 3.5 per nm² at 2.12–2.15 Å", "structure": {"cell_A": [[5.592, 0.0, 0.0], [0.0, 10.111, 0.0], [0.0, 0.0, 50.4]], "symbols": "Sc Al Al Al N N N N Sc Al Al Al N N N N Sc Al Al Al N N N N Sc Al Al Al N N N N Sc Al Al Al N N N N Sc Al Al Al N N N N Sc Al Al Al N N N N Sc Al Al Al N N N N Sc Al Al Al N N N N Sc Al Al Al N N N N Sc Al Al Al N N N N Sc Al Al Al N N N N O O Ti Mg O O Mg Ti O O O O Ti Mg O O Mg Ti O O O O Ti Mg O O Mg Ti O O O O Ti Mg O O Mg Ti O O O O Ti Mg O O Mg Ti O O O O Ti Mg O O Mg Ti O O O O Ti Mg O O Mg Ti O O O O Ti Mg O O Mg Ti O O O O Ti Mg O O Mg Ti O O O O Ti Mg O O Mg Ti O O", "substrate_atoms": 96, "positions_from_the_learned_potential_A": [[2.72, 4.99, 7.12], [4.48, 2.71, 7.69], [3.01, 0.13, 7.57], [4.41, 7.66, 7.6], [4.64, 4.47, 7.4], [2.86, 1.93, 7.48], [4.55, 9.41, 7.2], [2.78, 6.93, 7.48], [0.03, 10.06, 8.79], [1.87, 7.6, 8.93], [5.57, 5.1, 8.89], [1.83, 2.55, 8.94], [2.0, 9.51, 8.93], [0.0, 7.06, 8.94], [1.73, 4.41, 8.81], [0.01, 2.03, 8.99], [2.77, 5.04, 10.47], [4.69, 2.62, 10.58], [2.84, 0.04, 10.54], [4.64, 7.6, 10.56], [4.78, 4.52, 10.53], [2.82, 2.01, 10.54], [4.58, 9.48, 10.47], [2.78, 7.12, 10.56], [0.0, 10.11, 12.12], [1.91, 7.68, 12.12], [0.04, 5.11, 12.12], [1.86, 2.54, 12.12], [2.0, 9.58, 12.12], [0.04, 7.07, 12.12], [1.76, 4.41, 12.12], [0.0, 2.08, 12.12], [2.8, 5.05, 13.72], [4.7, 2.63, 13.72], [2.83, 0.05, 13.72], [4.66, 7.6, 13.72], [4.79, 4.53, 13.72], [2.84, 2.01, 13.72], [4.55, 9.47, 13.72], [2.8, 7.13, 13.72], [0.0, 10.11, 15.32], [1.91, 7.68, 15.32], [0.04, 5.11, 15.32], [1.86, 2.54, 15.32], [2.0, 9.58, 15.32], [0.04, 7.07, 15.32], [1.76, 4.41, 15.32], [0.0, 2.08, 15.32], [2.8, 5.05, 16.92], [4.7, 2.63, 16.92], [2.83, 0.05, 16.92], [4.66, 7.6, 16.92], [4.79, 4.53, 16.92], [2.84, 2.01, 16.92], [4.55, 9.47, 16.92], [2.8, 7.13, 16.92], [0.0, 10.11, 18.52], [1.91, 7.68, 18.52], [0.04, 5.11, 18.52], [1.86, 2.54, 18.52], [2.0, 9.58, 18.52], [0.04, 7.07, 18.52], [1.76, 4.41, 18.52], [0.0, 2.08, 18.52], [2.79, 5.05, 20.14], [4.69, 2.62, 20.1], [2.84, 0.04, 20.13], [4.66, 7.6, 20.11], [4.78, 4.53, 20.12], [2.82, 2.01, 20.12], [4.57, 9.47, 20.14], [2.8, 7.13, 20.11], [0.02, 0.01, 21.74], [1.9, 7.66, 21.7], [0.03, 5.1, 21.71], [1.84, 2.54, 21.71], [2.01, 9.56, 21.74], [0.04, 7.06, 21.68], [1.77, 4.41, 21.77], [5.58, 2.08, 21.67], [2.8, 5.01, 23.4], [4.67, 2.6, 23.26], [2.87, 0.02, 23.32], [4.65, 7.62, 23.27], [4.78, 4.51, 23.3], [2.8, 1.98, 23.32], [4.59, 9.49, 23.37], [2.82, 7.07, 23.28], [0.01, 10.08, 25.04], [1.84, 7.56, 24.81], [5.58, 5.2, 24.86], [1.72, 2.46, 24.82], [2.1, 9.43, 24.92], [0.05, 7.11, 24.73], [1.76, 4.34, 25.07], [5.56, 2.01, 24.72], [1.99, 6.59, 43.28], [4.69, 5.72, 43.18], [3.64, 2.05, 42.77], [1.0, 4.92, 42.87], [5.24, 3.32, 42.32], [2.64, 3.84, 42.17], [1.2, 2.33, 41.45], [4.14, 4.66, 41.46], [3.39, 6.45, 41.06], [0.51, 5.5, 40.97], [4.26, 4.07, 39.7], [1.41, 3.12, 39.58], [0.65, 4.8, 39.27], [3.4, 7.31, 39.25], [2.07, 5.77, 38.55], [5.05, 6.33, 38.46], [3.7, 4.79, 37.76], [0.89, 7.32, 37.75], [0.12, 3.94, 37.45], [2.87, 2.96, 37.35], [1.04, 6.63, 36.02], [3.79, 5.66, 35.93], [3.03, 2.27, 35.62], [0.22, 4.8, 35.61], [4.45, 3.26, 34.91], [1.86, 3.8, 34.8], [0.5, 2.26, 34.1], [3.29, 4.79, 34.09], [2.52, 6.47, 33.79], [5.27, 5.49, 33.69], [3.44, 4.1, 32.36], [0.6, 3.13, 32.27], [5.43, 4.8, 31.97], [2.62, 7.33, 31.95], [1.25, 5.78, 31.24], [4.27, 6.35, 31.13], [2.9, 4.81, 30.44], [0.1, 7.32, 30.42], [4.89, 3.94, 30.15], [2.06, 2.98, 30.08], [0.27, 6.63, 28.66], [3.02, 5.71, 28.61], [2.2, 2.29, 28.36], [5.03, 4.77, 28.31], [3.64, 3.26, 27.59], [1.1, 3.84, 27.61], [5.22, 2.28, 26.8], [2.56, 4.79, 26.76], [2.06, 6.63, 26.39], [4.53, 5.25, 26.33], [1.99, 1.53, 43.28], [4.69, 0.66, 43.18], [3.64, 7.11, 42.77], [1.0, 9.98, 42.87], [5.24, 8.38, 42.32], [2.64, 8.9, 42.17], [1.2, 7.38, 41.45], [4.14, 9.72, 41.46], [3.39, 1.4, 41.06], [0.51, 0.45, 40.97], [4.26, 9.12, 39.7], [1.41, 8.17, 39.58], [0.65, 9.86, 39.27], [3.4, 2.26, 39.25], [2.07, 0.72, 38.55], [5.05, 1.27, 38.46], [3.7, 9.85, 37.76], [0.89, 2.26, 37.75], [0.12, 8.99, 37.45], [2.87, 8.02, 37.35], [1.04, 1.57, 36.02], [3.79, 0.6, 35.93], [3.03, 7.33, 35.62], [0.22, 9.86, 35.61], [4.45, 8.32, 34.91], [1.86, 8.86, 34.8], [0.5, 7.32, 34.1], [3.29, 9.85, 34.09], [2.52, 1.41, 33.79], [5.27, 0.44, 33.69], [3.44, 9.15, 32.36], [0.6, 8.18, 32.27], [5.43, 9.85, 31.97], [2.62, 2.27, 31.95], [1.25, 0.73, 31.26], [4.26, 1.29, 31.15], [2.89, 9.85, 30.47], [0.08, 2.27, 30.45], [4.9, 8.98, 30.15], [2.05, 8.04, 30.03], [0.26, 1.59, 28.72], [2.92, 0.62, 28.67], [2.23, 7.37, 28.29], [5.05, 9.84, 28.35], [3.67, 8.33, 27.59], [1.05, 8.89, 27.42], [5.19, 7.23, 26.79], [2.61, 9.9, 26.73], [1.88, 1.55, 26.44], [4.42, 0.4, 26.57]], "relaxed_positions_A": [[2.72, 4.99, 7.12], [4.48, 2.71, 7.69], [3.01, 0.13, 7.57], [4.41, 7.66, 7.6], [4.64, 4.47, 7.4], [2.86, 1.93, 7.48], [4.55, 9.41, 7.2], [2.78, 6.93, 7.48], [0.03, 10.06, 8.79], [1.87, 7.6, 8.93], [5.57, 5.1, 8.89], [1.83, 2.55, 8.94], [2.0, 9.51, 8.93], [0.0, 7.06, 8.94], [1.73, 4.41, 8.81], [0.01, 2.03, 8.99], [2.77, 5.04, 10.47], [4.69, 2.62, 10.58], [2.84, 0.04, 10.54], [4.64, 7.6, 10.56], [4.78, 4.52, 10.53], [2.82, 2.01, 10.54], [4.58, 9.48, 10.47], [2.78, 7.12, 10.56], [0.0, 10.11, 12.12], [1.91, 7.68, 12.12], [0.04, 5.11, 12.12], [1.86, 2.54, 12.12], [2.0, 9.58, 12.12], [0.04, 7.07, 12.12], [1.76, 4.41, 12.12], [0.0, 2.08, 12.12], [2.8, 5.05, 13.72], [4.7, 2.63, 13.72], [2.83, 0.05, 13.72], [4.66, 7.6, 13.72], [4.79, 4.53, 13.72], [2.84, 2.01, 13.72], [4.55, 9.47, 13.72], [2.8, 7.13, 13.72], [0.0, 10.11, 15.32], [1.91, 7.68, 15.32], [0.04, 5.11, 15.32], [1.86, 2.54, 15.32], [2.0, 9.58, 15.32], [0.04, 7.07, 15.32], [1.76, 4.41, 15.32], [0.0, 2.08, 15.32], [2.8, 5.05, 16.92], [4.7, 2.63, 16.92], [2.83, 0.05, 16.92], [4.66, 7.6, 16.92], [4.79, 4.53, 16.92], [2.84, 2.01, 16.92], [4.55, 9.47, 16.92], [2.8, 7.13, 16.92], [0.0, 10.11, 18.52], [1.91, 7.68, 18.52], [0.04, 5.11, 18.52], [1.86, 2.54, 18.52], [2.0, 9.58, 18.52], [0.04, 7.07, 18.52], [1.76, 4.41, 18.52], [0.0, 2.08, 18.52], [2.79, 5.04, 20.15], [4.69, 2.62, 20.1], [2.84, 0.05, 20.13], [4.66, 7.6, 20.11], [4.78, 4.53, 20.12], [2.83, 2.01, 20.12], [4.57, 9.48, 20.14], [2.8, 7.12, 20.11], [0.02, -0.0, 21.75], [1.9, 7.66, 21.71], [0.03, 5.11, 21.72], [1.84, 2.54, 21.71], [2.02, 9.56, 21.74], [0.04, 7.07, 21.68], [1.77, 4.42, 21.78], [5.58, 2.07, 21.67], [2.8, 5.0, 23.42], [4.67, 2.6, 23.26], [2.87, 0.03, 23.33], [4.66, 7.62, 23.27], [4.78, 4.51, 23.31], [2.81, 1.99, 23.32], [4.6, 9.49, 23.38], [2.82, 7.06, 23.29], [0.01, 10.06, 25.06], [1.84, 7.56, 24.82], [5.58, 5.2, 24.87], [1.72, 2.45, 24.83], [2.11, 9.42, 24.93], [0.06, 7.1, 24.73], [1.75, 4.33, 25.09], [5.57, 1.98, 24.71], [1.98, 6.59, 43.3], [4.68, 5.72, 43.2], [3.63, 2.05, 42.79], [0.99, 4.92, 42.89], [5.23, 3.32, 42.34], [2.63, 3.84, 42.19], [1.19, 2.33, 41.47], [4.14, 4.66, 41.48], [3.38, 6.45, 41.08], [0.5, 5.51, 40.99], [4.25, 4.07, 39.72], [1.4, 3.12, 39.6], [0.64, 4.81, 39.29], [3.39, 7.31, 39.27], [2.06, 5.77, 38.57], [5.05, 6.33, 38.48], [3.69, 4.79, 37.78], [0.88, 7.32, 37.77], [0.12, 3.94, 37.47], [2.86, 2.97, 37.37], [1.04, 6.63, 36.04], [3.78, 5.66, 35.95], [3.02, 2.27, 35.64], [0.21, 4.8, 35.63], [4.44, 3.26, 34.93], [1.85, 3.8, 34.82], [0.5, 2.26, 34.12], [3.28, 4.79, 34.11], [2.52, 6.47, 33.81], [5.26, 5.49, 33.71], [3.43, 4.1, 32.38], [0.59, 3.13, 32.29], [5.42, 4.8, 31.99], [2.61, 7.33, 31.97], [1.25, 5.78, 31.26], [4.26, 6.35, 31.15], [2.89, 4.81, 30.45], [0.09, 7.32, 30.43], [4.89, 3.94, 30.17], [2.06, 2.98, 30.1], [0.27, 6.63, 28.67], [3.01, 5.7, 28.62], [2.2, 2.29, 28.38], [5.03, 4.77, 28.33], [3.63, 3.25, 27.6], [1.09, 3.85, 27.63], [5.22, 2.28, 26.81], [2.56, 4.78, 26.78], [2.05, 6.62, 26.41], [4.53, 5.24, 26.34], [1.98, 1.53, 43.3], [4.68, 0.66, 43.2], [3.63, 7.11, 42.79], [0.99, 9.98, 42.89], [5.23, 8.38, 42.34], [2.63, 8.9, 42.19], [1.19, 7.38, 41.47], [4.14, 9.72, 41.48], [3.38, 1.4, 41.08], [0.5, 0.45, 40.99], [4.25, 9.12, 39.72], [1.4, 8.17, 39.6], [0.64, 9.86, 39.29], [3.39, 2.26, 39.27], [2.06, 0.72, 38.57], [5.05, 1.27, 38.48], [3.69, 9.85, 37.78], [0.88, 2.26, 37.77], [0.12, 8.99, 37.47], [2.86, 8.02, 37.37], [1.04, 1.57, 36.04], [3.78, 0.6, 35.95], [3.02, 7.33, 35.64], [0.21, 9.86, 35.63], [4.44, 8.32, 34.93], [1.85, 8.86, 34.82], [0.5, 7.32, 34.12], [3.28, 9.85, 34.11], [2.52, 1.41, 33.81], [5.26, 0.44, 33.71], [3.44, 9.15, 32.38], [0.59, 8.18, 32.29], [5.42, 9.85, 31.99], [2.61, 2.27, 31.97], [1.24, 0.72, 31.29], [4.25, 1.29, 31.17], [2.88, 9.85, 30.48], [0.07, 2.27, 30.47], [4.9, 8.98, 30.17], [2.04, 8.04, 30.04], [0.25, 1.59, 28.73], [2.91, 0.62, 28.69], [2.22, 7.37, 28.3], [5.05, 9.84, 28.37], [3.66, 8.33, 27.6], [1.04, 8.89, 27.41], [5.18, 7.23, 26.8], [2.6, 9.9, 26.74], [1.87, 1.55, 26.45], [4.41, 0.4, 26.58]], "largest_force_eV_per_A": 0.048}, "run_times": ["structure search with the learned potential PET-MAD and D3 (196 atoms): 587 s on 16 vCPUs (AMD EPYC).", "r²SCAN+rVV10 potentials and edges of a bulk crystal in our DFT code, 2 runs (8 to 10 atoms): 4 to 5 s each on 16 vCPUs (AMD EPYC).", "HSE06 band edges of a bulk crystal in our DFT code, 2 runs (8 to 10 atoms): 7 to 8 s each on 16 vCPUs (AMD EPYC).", "r²SCAN+rVV10 relaxation of a slab in our DFT code, 3 runs (96 to 196 atoms): 52 to 288 s each on 16 vCPUs (AMD EPYC, Intel Xeon).", "r²SCAN+rVV10 single point of a slab in our DFT code, 3 runs (96 to 196 atoms): 20 to 175 s each on 16 vCPUs (AMD EPYC, Intel Xeon)."]}